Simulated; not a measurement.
{"series": "The wires of Ru2Al3 (Os2Al3 type) along [100]", "what_changes": "the diameter, and with it the cross-section's shape and any surplus element", "about": "These values are gathered from the members' own records, and the series may have further members that aren't given here. A pair of members is compared in the methods that have both. The methods disagree on it if two put it in opposite orders, each by more than any stated margin, and it's otherwise too close to tell if one is within that margin. Signs are counted likewise. A percentage is null where the mean size is within the margin. Agreement between methods doesn't show that they're right.", "quantities": [{"quantity": "the ballistic conductance per area along [100], in 1/(fΩ m²)", "methods_and_checks": [{"for": ["0.47 nm, of Al2Ru2", "1.34 nm, of Al19Ru13"], "about": "Plane-wave DFT in VASP, for perfect, free-standing cuts through the crystal, relaxed in r²SCAN in their shortest repeat, and scaled to each other method's lattice. Sizes are nominal. The ballistic conductance counts the open channels at 300 K, and isn't a resistivity. It hasn't been checked against measurements."}, {"for": ["0.63 nm, of Al4Ru3", "0.75 nm, of Al6Ru4", "0.92 nm, of Al9Ru6"], "about": "Plane-wave DFT in VASP, for perfect, free-standing cuts through the crystal, relaxed in r²SCAN in their shortest repeat, and scaled to each other method's lattice. PBEsol+SOC has spin–orbit coupling. Sizes are nominal. The ballistic conductance counts the open channels at 300 K, and isn't a resistivity. It hasn't been checked against measurements."}], "members": [{"member": "0.47 nm, of Al2Ru2", "note": "It has moments in r²SCAN, unlike the bulk in these runs. r²SCAN tends to overestimate a metal's moments, so they may be too large or spurious. The methods differ by over half on the largest moment, which is part of their spread. In r²SCAN two starts ended in different states of the spins, and this is the lowest that we found.", "r²SCAN": 1.29, "PBEsol": 1.54, "RPBE": 1.49}, {"member": "0.63 nm, of Al4Ru3", "note": "It has moments in r²SCAN, unlike the bulk in these runs. r²SCAN tends to overestimate a metal's moments, so they may be too large or spurious. Its moments gain only 23 meV, on few k-points, and weren't checked on denser ones, which removed some such gains in other wires. PBEsol's state has some spin, which PBEsol+SOC leaves out, so their difference needn't have the size, or even the sign, of spin–orbit coupling's own effect.", "r²SCAN": 0.928, "PBEsol": 1.04, "RPBE": 0.866, "PBEsol+SOC": 0.924}, {"member": "0.75 nm, of Al6Ru4", "note": "It has moments in r²SCAN, unlike the bulk in these runs. r²SCAN tends to overestimate a metal's moments, so they may be too large or spurious. The methods differ by over half on the largest moment, which is part of their spread. In r²SCAN two starts ended in different states of the spins, and this is the lowest that we found. PBEsol's state has some spin, which PBEsol+SOC leaves out, so their difference needn't have the size, or even the sign, of spin–orbit coupling's own effect.", "r²SCAN": 0.769, "PBEsol": 0.968, "RPBE": 0.875, "PBEsol+SOC": 0.979}, {"member": "0.92 nm, of Al9Ru6", "note": "In r²SCAN two starts ended in different states of the spins. ", "r²SCAN": 0.75, "PBEsol": 0.727, "RPBE": 0.72, "PBEsol+SOC": 0.733}, {"member": "1.34 nm, of Al19Ru13", "note": "It has moments in r²SCAN, unlike the bulk in these runs. r²SCAN tends to overestimate a metal's moments, so they may be too large or spurious. Its moments gain only 7 meV, on few k-points, and weren't checked on denser ones, which removed some such gains in other wires. In r²SCAN and RPBE two starts ended in different states of the spins. ", "r²SCAN": 0.629, "PBEsol": 0.646, "RPBE": 0.618}], "agreement": {"margin": 0.01, "all methods": {"on_each_member's_sign": {"agree": 5, "disagree": 0}, "on_each_pair's_order": {"agree": 9, "disagree": 1}}, "PBEsol against r²SCAN": {"on_each_member's_sign": {"agree": 5, "disagree": 0}, "on_each_pair's_order": {"agree": 10, "disagree": 0}, "mean_difference": 0.111, "mean_absolute_difference_as_percent_of_the_mean_size": 13.8, "mean_absolute_difference_in_changes_between_members_as_percent_of_their_mean_size": 48.5}, "RPBE against r²SCAN": {"on_each_member's_sign": {"agree": 5, "disagree": 0}, "on_each_pair's_order": {"agree": 9, "disagree": 0, "too_close_to_tell": 1}, "mean_difference": 0.0406, "mean_absolute_difference_as_percent_of_the_mean_size": 9.4, "mean_absolute_difference_in_changes_between_members_as_percent_of_their_mean_size": 44.0}, "PBEsol+SOC against r²SCAN": {"on_each_member's_sign": {"agree": 3, "disagree": 0}, "on_each_pair's_order": {"agree": 2, "disagree": 1}, "mean_difference": 0.063, "mean_absolute_difference_as_percent_of_the_mean_size": 9.4, "mean_absolute_difference_in_changes_between_members_as_percent_of_their_mean_size": 127.5}}}, {"quantity": "the excess energy over the bulk and any surplus element, for the nominal surface, in J/m²", "methods_and_checks": [{"for": ["0.47 nm, of Al2Ru2", "1.34 nm, of Al19Ru13"], "about": "Plane-wave DFT in VASP, for perfect, free-standing cuts through the crystal, relaxed in r²SCAN in their shortest repeat, and scaled to each other method's lattice. Sizes are nominal. The ballistic conductance counts the open channels at 300 K, and isn't a resistivity. It hasn't been checked against measurements."}, {"for": ["0.63 nm, of Al4Ru3", "0.75 nm, of Al6Ru4", "0.92 nm, of Al9Ru6"], "about": "Plane-wave DFT in VASP, for perfect, free-standing cuts through the crystal, relaxed in r²SCAN in their shortest repeat, and scaled to each other method's lattice. PBEsol+SOC has spin–orbit coupling. Sizes are nominal. The ballistic conductance counts the open channels at 300 K, and isn't a resistivity. It hasn't been checked against measurements."}], "members": [{"member": "0.47 nm, of Al2Ru2", "note": "It has moments in r²SCAN, unlike the bulk in these runs. r²SCAN tends to overestimate a metal's moments, so they may be too large or spurious. The methods differ by over half on the largest moment, which is part of their spread. In r²SCAN two starts ended in different states of the spins, and this is the lowest that we found.", "r²SCAN": 2.64, "PBEsol": 2.77, "RPBE": 2.23}, {"member": "0.63 nm, of Al4Ru3", "note": "It has moments in r²SCAN, unlike the bulk in these runs. r²SCAN tends to overestimate a metal's moments, so they may be too large or spurious. Its moments gain only 23 meV, on few k-points, and weren't checked on denser ones, which removed some such gains in other wires. PBEsol's state has some spin, which PBEsol+SOC leaves out, so their difference needn't have the size, or even the sign, of spin–orbit coupling's own effect.", "r²SCAN": 2.62, "PBEsol": 2.72, "RPBE": 2.21}, {"member": "0.75 nm, of Al6Ru4", "note": "It has moments in r²SCAN, unlike the bulk in these runs. r²SCAN tends to overestimate a metal's moments, so they may be too large or spurious. The methods differ by over half on the largest moment, which is part of their spread. In r²SCAN two starts ended in different states of the spins, and this is the lowest that we found. PBEsol's state has some spin, which PBEsol+SOC leaves out, so their difference needn't have the size, or even the sign, of spin–orbit coupling's own effect.", "r²SCAN": 2.34, "PBEsol": 2.39, "RPBE": 1.98}, {"member": "0.92 nm, of Al9Ru6", "note": "In r²SCAN two starts ended in different states of the spins. ", "r²SCAN": 2.6, "PBEsol": 2.65, "RPBE": 2.18}, {"member": "1.34 nm, of Al19Ru13", "note": "It has moments in r²SCAN, unlike the bulk in these runs. r²SCAN tends to overestimate a metal's moments, so they may be too large or spurious. Its moments gain only 7 meV, on few k-points, and weren't checked on denser ones, which removed some such gains in other wires. In r²SCAN and RPBE two starts ended in different states of the spins. ", "r²SCAN": 2.4, "PBEsol": 2.46, "RPBE": 2.01}], "agreement": {"margin": 0.03, "all methods": {"on_each_member's_sign": {"agree": 5, "disagree": 0}, "on_each_pair's_order": {"agree": 7, "disagree": 0, "too_close_to_tell": 3}}, "PBEsol against r²SCAN": {"on_each_member's_sign": {"agree": 5, "disagree": 0}, "on_each_pair's_order": {"agree": 8, "disagree": 0, "too_close_to_tell": 2}, "mean_difference": 0.078, "mean_absolute_difference_as_percent_of_the_mean_size": 3.1, "mean_absolute_difference_in_changes_between_members_as_percent_of_their_mean_size": 25.6}, "RPBE against r²SCAN": {"on_each_member's_sign": {"agree": 5, "disagree": 0}, "on_each_pair's_order": {"agree": 7, "disagree": 0, "too_close_to_tell": 3}, "mean_difference": -0.398, "mean_absolute_difference_as_percent_of_the_mean_size": 15.8, "mean_absolute_difference_in_changes_between_members_as_percent_of_their_mean_size": 17.1}}}]}